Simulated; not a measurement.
{"property": "nucleation of a metal on a surface: a small cluster", "metal": "Mo", "atoms": 3, "substrate": "chlorinated monoclinic HfO₂(-111), with 2.3 terminal Cl and 6.9 bridging Cl per nm²", "series": ["Mo clusters on chlorinated monoclinic HfO₂(-111), with 2.3 terminal Cl and 6.9 bridging Cl per nm², by the number of atoms", "Clusters of 3 atoms on chlorinated monoclinic HfO₂(-111), with 2.3 terminal Cl and 6.9 bridging Cl per nm², by the metal", "Clusters of 3 Mo atoms, by the substrate"], "slab": "The slab was cut from the bulk crystal, with 3 trilayers, of which the lowest is held. Some of the top layer's O were each exchanged for two Cl, at places that were sought with the learned potential PET-MAD and ranked in r²SCAN+rVV10. Its back has the same ending, which is held too. Its cell has 120 atoms. Its Cl are crowded, as close as about 3 Å, so a metal that takes one off also releases strain.", "method": "Plane-wave PAW DFT, with a dipole correction, a 2×2 k-mesh and 0.03 eV of Gaussian smearing, from which the energies are extrapolated to none. r²SCAN+rVV10 (cutoff 570 eV) chose the structures. PBEsol (510 eV) and rev-vdW-DF2 (510 eV) relaxed those again wherever they give a value, with no wider search. All are on r²SCAN+rVV10's lattice. In the DFT code each final energy had a search for lower electronic states with collinear spins, which doesn't try every magnetic order. There is no spin–orbit, zero-point or thermal term, and no vibrations were calculated. The free atom is in each method's lowest state, which needn't be the real atom's.", "search": "The learned potentials PET-MAD-S v1.6.0 and PET-OMat-S v1.0.0 (with D3) and a third one relaxed 594 random, grown and altered starts, some of them as deep as the lone adatom, and any that split or came within 4.3 Å of its periodic image was dropped. r²SCAN+rVV10 at 450 eV on a 1×1 k-mesh shifted off Γ began to relax 16 of their low structures, and went on with 7, of which 4 had the full settings. A potential also chose some of the relaxations' steps, but every structure here ends on DFT's own forces (at most 0.06 eV/Å, or 0.08 in the other relaxed methods). The lone adatom was relaxed from a structure that another search had found.", "definitions": "On the learned potentials most of this metal's clusters break bonds of this surface, so flat and heaped ones aren't compared. The energies are of the lowest structure that was met by relaxing clusters onto the surface, and include any reaction, so the binding against free atoms is only a lower bound. A positive binding is a gain.", "known_errors": "This method missed our own marks against measurements. In r²SCAN+rVV10, dimers' binding on metals had a median error of 47% (0.09 eV; always guessing the measured median gives 34%), too strong in 6 of 14, with the right sign in 10 of 11 changes over 0.1 eV. Lone atoms' binding, nearly all on metals, had a median error of 26% (0.53 eV; always guessing the measured median gives 15%), too strong in 21 of 26, with the right sign in 48 of 62 changes over 0.1 eV. Whether the flat cluster of six is the lower gave the observed wetting in 50 of 59 pairs, and wrongly said 'wets' in 9 and 'does not wet' in 0, while guessing that metals alone are wetted gets 50. No nitride, silica or passivated face was among these. A search of twice the effort from another seed, on 5 random pairs of this sort, ended over 0.1 eV lower for 3 of 10 structures and as much higher for 1 (by at most 0.6 eV, or 4% of that one's binding against free atoms).", "doubts": ["Some of these results are doubtful; see the notes after them."], "energies_eV": {"binding per atom, against lone adatoms": {"r²SCAN+rVV10": 1.61, "PBEsol": 1.59, "rev-vdW-DF2": 1.53}, "energy per atom over the bulk metal": {"r²SCAN+rVV10": 2.36, "PBEsol": 2.21, "rev-vdW-DF2": 2.22}, "binding per atom, against free atoms": {"r²SCAN+rVV10": 3.63, "PBEsol": 4.91, "rev-vdW-DF2": 4.54}}, "agreement_on_the_sign": {"binding per atom, against lone adatoms": "all 3 methods agree"}, "structures_in_r²SCAN+rVV10": {"surface_cell_ang": [[11.87, 0.0], [-4.94, 11.03]], "lowest": {"shape": "planar", "distances_between_neighbours_ang": [2.18, 2.37, 2.64], "each_atom's_nearest_in_the_slab_ang": ["Cl 2.48, Cl 2.52, Cl 2.63", "Cl 2.40, Cl 2.46, Cl 2.67", "O 2.37, Cl 2.48, Cl 2.54, Cl 2.54, Hf 2.64"], "heights_over_the_clean_slab's_highest_atom_but_H_ang": [-0.18, 0.71, -0.49], "slab_bonds_parted": {"Cl–Hf": 4}, "largest_move_of_a_slab_atom_but_H_ang": 3.47, "bader_charge_e": 1.33, "atoms'_Hirshfeld_moments_muB": [0.0, 0.0, 0.0], "moment_of_the_cell_muB": 0.0, "highest_filled_and_lowest_empty_level_on_the_mesh_from_the_vacuum_eV": [-5.04, -4.13], "binding_within_the_cluster_lifted_off_and_frozen_eV": 4.03, "binding_of_that_frozen_cluster_to_the_slab_eV": 6.87, "distance_to_its_periodic_image_ang": 10.0, "atoms_from_its_middle_ang": ["Mo -1.09 -0.87 -0.20", "Mo 0.87 -0.54 0.70", "Mo 0.22 1.40 -0.50"], "nearest_slab_atoms_ang": ["O -0.54 1.74 -2.72", "Cl -0.77 -0.93 2.41", "Cl 2.65 -2.17 0.23", "Cl 2.51 1.55 0.44", "Cl -1.01 -3.30 -0.65", "Cl -2.23 1.35 0.18", "Cl -0.12 3.92 -0.59", "Hf 0.59 -0.09 -2.65", "Hf -2.70 -2.19 -2.27", "Hf 0.90 3.26 -2.89", "O -3.64 -0.38 -2.00", "Hf -2.49 1.21 -2.44", "O 2.59 -0.52 -2.16"]}}, "lone_adatom": {"binding_against_the_free_atom_eV": {"r²SCAN+rVV10": 2.03, "PBEsol": 3.32, "rev-vdW-DF2": 3.01}, "in_r²SCAN+rVV10": {"each_atom's_nearest_in_the_slab_ang": ["O 2.26, Cl 2.34, Cl 2.43, Cl 2.49"], "heights_over_the_clean_slab's_highest_atom_but_H_ang": [-0.51], "slab_bonds_parted": {"Cl–Hf": 4}, "largest_move_of_a_slab_atom_but_H_ang": 1.8, "bader_charge_e": 0.63, "atoms'_Hirshfeld_moments_muB": [0.0], "moment_of_the_cell_muB": 0.0, "highest_filled_and_lowest_empty_level_on_the_mesh_from_the_vacuum_eV": [-5.65, -4.65]}}, "free_atom's_unpaired_electrons": {"r²SCAN+rVV10": 6.0, "PBEsol": 6.0, "rev-vdW-DF2": 6.0, "HSE06+D3(BJ)": 6.0}, "bulk_metal_cohesive_energy_eV": {"r²SCAN+rVV10": 5.99, "PBEsol": 7.12, "rev-vdW-DF2": 6.76}, "clean_slab_in_r²SCAN+rVV10": {"band_edges_from_the_vacuum_on_a_2x2_mesh_through_Gamma_eV": [-7.85, -4.4]}, "other_runs": "Those of the lone adatom, the clean slab and the other references are in this pair's record of two atoms, and each smaller cluster's in its own.", "notes_on_the_results": {"doubts": ["Under the lone adatom, a slab atom over 4.5 Å away moved by 1.6 Å, so its energy may include a change of the surface itself.", "Under the lowest cluster of 2, a slab atom over 4.5 Å away moved by 0.4 Å, so its energy may include a change of the surface itself.", "On the learned potentials, bonds of the slab parted under 79% of the clusters of four that were let down on it. Such structures are many, so a lower one may well have been missed, for the lone adatom too.", "The program questioned the state or energy of the lowest cluster of 2 in HSE06+D3(BJ) (dispersion_reference_change)."]}, "run_times": ["relaxations with a learned potential, and not DFT, 2 runs (123 atoms): 11 to 13 s each on one shared H100.", "search for a cluster's structures on the learned potential PET-MAD-S v1.6.0 (123 atoms): 2,374 s on 8 vCPUs (AMD EPYC).", "search for a cluster's structures on the learned potential PET-OMat-S v1.0.0 (123 atoms): 2,457 s on 8 vCPUs (AMD EPYC).", "r²SCAN+rVV10 points of a first look at a cluster, in the DFT code, 3 runs (123 atoms): 1,273 to 1,433 s each on 8 vCPUs (AMD EPYC 9755).", "r²SCAN+rVV10 points of a first look at a cluster (first steps chosen on PET-MAD-S v1.6.0, corrected to them), in the DFT code (123 atoms): 1,294 s on 8 vCPUs (AMD EPYC 9755).", "r²SCAN+rVV10 points of a first look at a cluster (first steps chosen on PET-OMat-S v1.0.0, corrected to them), in the DFT code (123 atoms): 2,790 s on 8 vCPUs (AMD EPYC 9755).", "r²SCAN+rVV10 points of a first look at a cluster, in the DFT code, 3 runs (123 atoms): 39 to 47 s each on one H100.", "r²SCAN+rVV10 points that relax a cluster, in the DFT code, 2 runs (123 atoms): 1,459 to 2,144 s each on 8 vCPUs (AMD EPYC, Intel Xeon).", "r²SCAN+rVV10 points that relax a cluster (first steps chosen on PET-MAD-S v1.6.0, corrected to them), in the DFT code (123 atoms): 3,012 s on 8 vCPUs (Intel Xeon).", "r²SCAN+rVV10 points that relax a cluster, with the search for lower states, in the DFT code (123 atoms): 2,967 s on 16 vCPUs (AMD EPYC 9755).", "r²SCAN+rVV10 points that relax a cluster, with the search for lower states (first steps chosen on PET-MAD-S v1.6.0, corrected to them), in the DFT code (123 atoms): 1,732 s on 16 vCPUs (Intel Xeon).", "search for a cluster's structures at the lone adatom's depth, on the learned potential PET-MAD-S v1.6.0, 2 runs (123 atoms): 221 to 548 s each on 16 vCPUs (AMD EPYC, Intel Xeon).", "search for a cluster's structures at the lone adatom's depth, on the learned potential PET-OMat-S v1.0.0, 2 runs (123 atoms): 201 to 405 s each on 16 vCPUs (Intel Xeon).", "r²SCAN+rVV10 points of a first look at a cluster (first steps chosen on PET-MAD-S v1.6.0, corrected to them), in the DFT code, 4 runs (123 atoms): 32 to 42 s each on one H100.", "r²SCAN+rVV10 points of a first look at a cluster (first steps chosen on PET-OMat-S v1.0.0, corrected to them), in the DFT code, 4 runs (123 atoms): 29 to 72 s each on one H100.", "r²SCAN+rVV10 points that relax a cluster (first steps chosen on PET-MAD-S v1.6.0, corrected to them), in the DFT code, 3 runs (123 atoms): 52 to 62 s each on one H100.", "r²SCAN+rVV10 points that relax a cluster (first steps chosen on PET-OMat-S v1.0.0, corrected to them), in the DFT code (123 atoms): 41 s on one H100.", "r²SCAN+rVV10 points that relax a cluster, with the search for lower states (first steps chosen on PET-MAD-S v1.6.0, corrected to them), in the DFT code, 2 runs (123 atoms): 113 to 115 s each on one H100.", "PBEsol points that relax a cluster, with the search for lower states (first steps chosen on PET-MAD-S v1.6.0, corrected to them), in the DFT code (123 atoms): 52 s on one H100.", "rev-vdW-DF2 points that relax a cluster, with the search for lower states (first steps chosen on PET-MAD-S v1.6.0, corrected to them), in the DFT code (123 atoms): 67 s on one H100.", "r²SCAN+rVV10 single points of a cluster lifted off its slab, with the search for lower states, in the DFT code (3 atoms): 16 s on one H100."]}